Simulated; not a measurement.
{"material": "amorphous Si₂₀Ge₁₈Sb₆S₅₆", "family": "chalcogenide glasses", "design": {"Ge": 18, "As": 0, "Sb": 6, "Si": 20, "Ga": 0, "chalcogens": {"S": 100}}, "nominal_atomic_percent": {"Si": 20, "Ge": 18, "Sb": 6, "S": 56.0}, "method": "One small cell of this glass, which a learned potential quenched from the melt. r²SCAN-D3 in the DFT code relaxed the atoms without spin, in a cell whose volume the potential had set, and HSE06 was run on the result. A gap lies between a cell's highest filled and lowest empty levels at Γ. The gap without tail states leaves about four orbitals per hundred atoms out of each band. The formation energy is from the elements' crystals, with no correction. The quench is many orders of magnitude faster than any real melt's, and the glass has no hydrogen or pores, so a deposited film may be denser or lighter. This composition may crystallise or unmix when it is really melted. In tests r²SCAN-D3 lowered the potential's resting cells by 20 to 75 meV/atom, so the potential's structures are approximate.", "check_against_measurements": "None of these values has been checked against measurements.", "atoms_in_the_cell": {"Ge": 14, "S": 44, "Sb": 4, "Si": 16}, "shows_crystalline_order": false, "formation_energy_ev_per_atom": -0.423, "r2scan_gap_ev": 1.347, "r2scan_gap_without_tail_states_ev": 2.324, "hse06_gap_ev": 1.699, "hse06_gap_without_tail_states_ev": 2.784, "relaxation": {"converged": true, "steps": 26, "energy_change_ev": -2.001, "largest_force_left_ev_per_angstrom": 0.043}, "structure_from_the_learned_potential": {"cubic_cell_side_angstrom": 13.248, "positions_angstrom": {"Ge": [[9.705, 10.858, 5.76], [3.91, 11.543, 3.889], [0.069, 10.251, 4.916], [8.541, 1.739, 7.879], [7.906, 2.564, 12.227], [9.672, 12.448, 9.761], [1.979, 3.398, 6.008], [11.352, 3.63, 6.577], [8.213, 4.143, 8.34], [8.93, 5.826, 0.756], [10.275, 6.132, 11.855], [2.167, 12.042, 1.979], [8.995, 6.059, 9.725], [7.96, 7.851, 3.452]], "S": [[11.138, 0.931, 11.257], [4.845, 4.149, 2.399], [13.081, 12.18, 12.959], [9.822, 6.754, 2.609], [6.742, 6.505, 0.631], [2.189, 4.098, 8.62], [12.963, 11.473, 9.495], [1.394, 3.821, 2.81], [0.303, 10.392, 2.501], [0.071, 4.984, 6.043], [2.846, 8.048, 1.959], [7.756, 0.512, 9.569], [6.941, 0.609, 13.076], [3.4, 5.177, 5.567], [7.23, 10.723, 0.798], [8.201, 3.625, 1.307], [7.092, 1.676, 6.119], [2.685, 1.886, 0.561], [5.556, 9.964, 3.696], [7.578, 11.484, 6.457], [1.486, 7.97, 11.874], [3.243, 11.662, 8.639], [13.121, 6.883, 1.504], [1.117, 0.043, 6.827], [4.005, 7.292, 8.36], [0.375, 7.965, 4.7], [9.022, 10.124, 3.508], [11.266, 8.181, 11.533], [2.806, 5.236, 13.029], [9.977, 12.96, 1.285], [0.265, 7.063, 8.958], [6.986, 13.136, 3.287], [1.328, 0.919, 10.332], [4.365, 13.072, 5.527], [0.957, 0.313, 3.257], [5.739, 3.537, 12.265], [9.97, 13.204, 4.889], [9.031, 11.167, 11.596], [7.017, 7.095, 10.231], [5.737, 4.556, 8.153], [12.366, 5.138, 11.811], [11.854, 3.957, 8.811], [2.583, 10.312, 5.408], [12.293, 2.195, 1.008]], "Sb": [[7.448, 7.837, 6.521], [10.961, 0.916, 7.047], [9.116, 5.19, 6.046], [10.03, 7.432, 7.623]], "Si": [[7.815, 13.171, 5.245], [6.062, 6.681, 8.4], [12.941, 12.987, 10.98], [3.701, 5.324, 7.618], [2.982, 3.841, 1.391], [0.269, 5.069, 8.182], [6.262, 4.452, 0.812], [8.382, 12.344, 13.218], [2.857, 12.086, 6.598], [7.168, 11.057, 2.871], [1.004, 1.907, 1.897], [12.982, 7.009, 11.07], [11.59, 0.396, 0.083], [0.857, 8.332, 2.712], [1.745, 6.954, 0.496], [1.373, 12.652, 8.842]]}}, "structure_relaxed_by_dft": {"cubic_cell_side_angstrom": 13.248, "positions_angstrom": {"Ge": [[9.777, 10.631, 5.691], [3.9, 11.502, 3.942], [0.306, 10.143, 5.087], [8.83, 1.738, 8.06], [7.746, 2.765, 12.05], [9.504, 11.967, 9.536], [1.908, 3.471, 5.508], [11.03, 3.493, 6.514], [7.722, 3.5, 9.505], [9.142, 6.1, 1.021], [10.149, 6.266, 11.73], [2.264, 12.008, 1.937], [8.815, 5.782, 9.621], [7.639, 7.619, 3.788]], "S": [[11.387, 1.041, 11.22], [4.866, 4.416, 2.298], [13.093, 12.294, 13.099], [9.381, 6.118, 3.795], [6.888, 6.777, 0.67], [2.071, 4.041, 8.432], [13.219, 11.457, 9.699], [1.456, 3.868, 2.851], [0.517, 10.461, 2.688], [13.042, 4.738, 5.886], [2.834, 8.015, 1.649], [7.901, 0.267, 9.487], [6.902, 0.742, 12.761], [3.073, 5.474, 5.447], [7.069, 11.006, 0.816], [8.226, 3.787, 1.107], [7.564, 1.802, 6.144], [2.787, 1.894, 0.628], [5.594, 10.011, 3.727], [7.767, 11.478, 6.526], [1.451, 7.871, 11.558], [3.495, 11.671, 8.762], [12.993, 7.105, 1.324], [1.327, 0.06, 6.994], [3.822, 7.302, 8.367], [0.514, 7.875, 4.606], [8.983, 9.928, 3.479], [11.199, 8.271, 11.164], [2.415, 5.087, 12.924], [9.879, 0.118, 1.175], [0.059, 6.949, 8.637], [7.257, 13.153, 3.416], [1.594, 0.912, 10.489], [4.51, 13.08, 5.511], [1.089, 0.329, 3.27], [5.673, 3.829, 12.17], [10.295, 13.039, 5.022], [9.264, 11.212, 11.692], [6.839, 6.871, 10.216], [5.452, 4.551, 7.81], [12.232, 5.188, 11.648], [11.77, 3.723, 8.746], [2.746, 10.303, 5.616], [12.377, 2.327, 1.078]], "Sb": [[7.287, 7.993, 6.664], [11.233, 0.826, 7.133], [8.704, 5.323, 6.117], [9.884, 7.312, 7.682]], "Si": [[8.133, 13.192, 5.372], [5.876, 6.611, 8.367], [13.131, 13.049, 11.11], [3.507, 5.392, 7.497], [3.042, 3.909, 1.346], [0.11, 4.905, 8.021], [6.33, 4.742, 0.702], [8.357, 12.487, 13.116], [3.087, 12.138, 6.72], [7.249, 11.083, 2.921], [1.068, 1.925, 1.912], [12.856, 7.011, 10.805], [11.617, 0.58, 0.07], [0.935, 8.322, 2.609], [1.586, 6.977, 0.244], [1.612, 12.645, 9.002]]}}, "run_times": ["a learned potential's quench at 0.5 K/ps in LAMMPS, 4 melts to a run, 4 runs (400 atoms): 6,629 to 8,126 s each on 4 vCPUs (AMD EPYC).", "a learned potential's quench of 6 small cells in LAMMPS (78 atoms): 261 s on 4 vCPUs (AMD EPYC).", "r²SCAN-D3 relaxation, 6 runs (78 to 81 atoms): 116 to 232 s each on 16 vCPUs (Intel Xeon).", "r²SCAN-D3 single point, 6 runs (78 to 81 atoms): 8 to 15 s each on 16 vCPUs (Intel Xeon).", "HSE06 single point, 6 runs (78 to 81 atoms): 22 to 62 s each on 16 vCPUs (Intel Xeon)."]}